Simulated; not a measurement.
{"series": "Adsorption of the methylchlorosilanes on Ge(100)-(2×1), with one Cl on each dimer atom", "what_changes": "the number of Cl", "about": "These values are gathered from the members' own records, and the series may have further members that aren't given here. A pair of members is compared in the methods that have both. The methods disagree on it if two put it in opposite orders, each by more than any stated margin, and it's otherwise too close to tell if one is within that margin. Signs are counted likewise. A percentage is null where the mean size is within the margin. Agreement between methods doesn't show that they're right.", "quantities": [{"quantity": "adsorption energy, in eV", "methods_and_checks": ["Plane-wave PAW DFT, with one adsorbate in a periodic slab's cell. A learned potential proposed the poses, r²SCAN+rVV10 relaxed the best, and the other functionals took its lowest structure, which they relaxed again on metals and left as it was elsewhere, so another form may be lower in them. Each value is for the lowest structure found in which the adsorbate stays whole, counted from the clean slab and the free adsorbate, and is negative for binding. A member that reacted in every start, or in effect in its lowest structure, is missing. Reactions weren't searched for and no barrier was calculated, so a member with no remark on a lower product may be only metastable too. Members can also differ in their cell, as each one's coverage shows, and unlike surfaces in their slab's thickness and in how fully they're ended."], "members": [{"member": "SiMe4", "note": "0.8 per nm²; no bond to the surface; its class is unchecked against measurements", "r²SCAN+rVV10": -0.28, "rev-vdW-DF2": -0.25, "RPBE-D3": -0.28, "HSE06-D3": -0.32, "ωB97M-V": -0.31}, {"member": "SiMe3Cl", "note": "0.8 per nm²; no bond to the surface; its class is unchecked against measurements", "r²SCAN+rVV10": -0.3, "rev-vdW-DF2": -0.27, "RPBE-D3": -0.28, "HSE06-D3": -0.35, "ωB97M-V": -0.33}, {"member": "SiCl4", "note": "0.8 per nm²; no bond to the surface; its class is unchecked against measurements", "r²SCAN+rVV10": -0.27, "rev-vdW-DF2": -0.24, "RPBE-D3": -0.25, "HSE06-D3": -0.35, "ωB97M-V": -0.31}], "agreement": {"margin": 0.05, "all methods": {"on_each_member's_sign": {"agree": 3, "disagree": 0}, "on_each_pair's_order": {"agree": 0, "disagree": 0, "too_close_to_tell": 3}}, "rev-vdW-DF2 against r²SCAN+rVV10": {"on_each_member's_sign": {"agree": 3, "disagree": 0}, "on_each_pair's_order": {"agree": 0, "disagree": 0, "too_close_to_tell": 3}, "mean_difference": 0.03, "mean_absolute_difference_as_percent_of_the_mean_size": 10.6, "mean_absolute_difference_in_changes_between_members_as_percent_of_their_mean_size": null}, "RPBE-D3 against r²SCAN+rVV10": {"on_each_member's_sign": {"agree": 3, "disagree": 0}, "on_each_pair's_order": {"agree": 0, "disagree": 0, "too_close_to_tell": 3}, "mean_difference": 0.0133, "mean_absolute_difference_as_percent_of_the_mean_size": 4.7, "mean_absolute_difference_in_changes_between_members_as_percent_of_their_mean_size": null}, "HSE06-D3 against r²SCAN+rVV10": {"on_each_member's_sign": {"agree": 3, "disagree": 0}, "on_each_pair's_order": {"agree": 0, "disagree": 0, "too_close_to_tell": 3}, "mean_difference": -0.0567, "mean_absolute_difference_as_percent_of_the_mean_size": 20.0, "mean_absolute_difference_in_changes_between_members_as_percent_of_their_mean_size": null}, "ωB97M-V against r²SCAN+rVV10": {"on_each_member's_sign": {"agree": 3, "disagree": 0}, "on_each_pair's_order": {"agree": 0, "disagree": 0, "too_close_to_tell": 3}, "mean_difference": -0.0333, "mean_absolute_difference_as_percent_of_the_mean_size": 11.8, "mean_absolute_difference_in_changes_between_members_as_percent_of_their_mean_size": null}}}]}